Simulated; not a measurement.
{"formula": "Sr3La", "space_group": "P6_3/mmc", "property": "a calculation that gave no result", "of": {"calculation": "magnetocrystalline anisotropy", "settings": {"functional": "r2SCAN", "self-consistent": false}}, "method": {"name": "magnetocrystalline anisotropy, for the crystal as relaxed in r²SCAN", "program": "dft"}, "notes": ["The remaining notes are on the crystal's structure and ground state.", "r²SCAN can give a metal moments that are too large, or that the real one lacks, and can choose the wrong order."], "structure": {"cell": {"a": 8.354, "c": 6.737}, "sites": [["Sr", "6h", 0.8299, 0.6598, 0.25], ["La", "2c", "1/3", "2/3", 0.25]], "relaxed_in": "r²SCAN", "starting_structure": "a guess, made by putting other elements into a known structure and scaling its cell"}, "ground_state": {"method": "r²SCAN", "program": "dft", "energy_above_hull_meV_per_atom": 103, "magnetic_order": "ferromagnetic"}, "notes_on_the_results": {"notes": ["The anisotropy is not settled, since the spins' response to spin–orbit coupling could not be solved."]}, "run_times": {"this_calculation": ["r²SCAN single point with force-theorem magnetic anisotropy, stopped by an error (8 atoms, 150 k-points, spin-polarised): 56 s on 16 vCPUs (Intel Xeon)."]}}